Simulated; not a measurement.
{"formula": "TaPt4Be3", "space_group": "P4/mmm", "property": "plasma frequency and Fermi velocity", "method": {"name": "r²SCAN", "program": "The DFT code and BoltzTraP2 26.3.1", "known_error": "In our tests on 28 metals, its plasma frequencies missed the measured ones by 13% in the median and were mostly too high, most of all in the magnets Fe and FeSn, at 1.7 and 2.6 times the measured."}, "notes": ["BoltzTraP2 interpolated the bands from 3180 irreducible k-points. The sums over the Fermi surface are at 300 K, without spin–orbit coupling. The plasma frequency is Drude's, unscreened. All electrons are taken to have one mean free path λ, which isn't calculated. Correlations that make electrons heavier are left out."], "structure": {"cell": {"a": 2.805, "c": 12.7}, "sites": [["Ta", "1a", 0, 0, 0], ["Pt", "2h", 0.5, 0.5, 0.1618], ["Pt", "2h", 0.5, 0.5, 0.388], ["Be", "1b", 0, 0, 0.5], ["Be", "2g", 0, 0, 0.2732]], "relaxed_in": "r²SCAN", "starting_structure": "a guess, made by putting other elements into another crystal's structure, and relaxing or resizing it with learned potentials"}, "values": {"plasma_frequency_eV": 5.52, "rms_fermi_velocity_1e5_m_per_s": 7.09, "resistivity_times_mean_free_path_1e-16_ohm_m2": 13.3, "lowest_plasma_frequency_eV": 4.99, "highest_plasma_frequency_eV": 5.77, "resistivity_times_mean_free_path_along_best_axis_1e-16_ohm_m2": 11.6, "resistivity_times_mean_free_path_along_worst_axis_1e-16_ohm_m2": 19.0}, "ground_state": {"method": "r²SCAN", "program": "dft", "energy_above_hull_meV_per_atom": 0, "magnetic_order": "none"}, "notes_on_the_results": {"notes": ["The plasma frequency is 5.77 eV in the ab plane and 4.99 along c, with a root mean square of 5.52. On their own k-mesh, these sums have 0.29 states per eV and atom at the Fermi level.", "The resistivity times λ is 11.6 × 10⁻¹⁶ Ω m² in the ab plane and 19.0 along c, with a harmonic mean of 13.3."]}, "run_times": {"this_property": ["r²SCAN single point with band energies, 2 runs (8 atoms, 484 k-points): 20 s (bands at 98 k-points) and 27 s (bands at 210 k-points) on 4 vCPUs (AMD EPYC).", "r²SCAN single point with band energies, 9 runs (8 atoms, 484 k-points): from 8 s (bands at 468 k-points) to 18 s (bands at 1,060 k-points) on 16 vCPUs (Intel Xeon), summing to 1.8 min.", "BoltzTraP2, band interpolation and Boltzmann transport, 4 runs (8 atoms, 8 bands): from 12 s (98 irreducible k-points) to 20 s (1,224 irreducible k-points) on 4 vCPUs (AMD EPYC), summing to 61 s.", "BoltzTraP2, band interpolation and Boltzmann transport (8 atoms, 8 bands, 3,180 irreducible k-points): 50 s on 32 vCPUs (AMD EPYC).", "Together these used 62 vCPU-minutes."]}}